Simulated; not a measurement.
{"film": "amorphous In–Ga oxide (In:Ga = 2:1)", "defect": "one H in an oxygen vacancy", "series": "Single H atoms in oxygen vacancies in amorphous In–Ga oxide (In:Ga = 2:1), from site to site", "method": "Plane-wave PAW DFT in our DFT code, at the one k-point (¼, ¼, ¼) and at the film's own fixed lattice. r²SCAN found the structures, with the middle of a smooth cutoff at 330 eV in the searches and then at 540 eV. HSE06, DD-PBE0 and HISS are single points at those structures, at 510 eV. DD-PBE0 has 1/ε∞ = 0.259 of exact exchange, by the film's calculated ε∞, and HISS is a double range-separated hybrid. An even number of electrons was relaxed without spin, and then tested for a lower magnetic state in r²SCAN, but in the hybrids only at saddles with a narrow gap. \"HSE06, relaxed\" is no single point, but has each structure converged again in HSE06. At each charge DFT relaxed starting structures about the site, and for a full shell that stayed there a learned potential proposed more. The lowest form at the site was taken, which needn't be the lowest in the cell. Where hops were searched, it then settled, step by step, into any lower minimum that it reaches with its electrons kept, either over less than 0.2 eV or, if that minimum is no hop away, by a way no higher than its lowest hop. Values are for the settled form unless they say otherwise. Only forms with the H on metal were searched, and a hydroxyl beside trapped electrons may lie lower. Further electrons count as the defect's if a metal within 4.2 Å of the H has a good share of them, so their trap may be a new bond beside it. Some starts at −1 moved metals or an O by 1 to 3 Å to make room for one, and how fast such a form arises is unknown. The learned potential followed up only the first round of those starts, and only where that gave a new or lower form. A hop moves an O or H by over 1.5 Å to another site, or changes what an H is bonded to. It keeps any trapped electrons at every minimum and saddle on its way, and in r²SCAN has a barrier back of at least 0.15 eV. Its barrier is r²SCAN's highest saddle over the start, with no zero-point energy or correction for images. Where it has several, those within 0.1 eV of that one were tested too, and some lower ones, as where its prefactor is large. Its rate adds the waiting time over any of them that lengthens the wait by a quarter or more in some method. An untested one may still be the slowest. A rate is along that one way, and counts no time in any minimum but the start. A hop's end may fall further. A single hop may be undone, so these aren't the activation energies of diffusion. Climbing-image nudged elastic bands (NEBs) ran towards the likeliest neighbouring minima. A saddle was sought at each hump, and any that converged was relaxed down both sides, until saddles, or NEBs with no hump, joined the two ends, or a few rounds had run. The lowest hops found are given, with each sort of end in turn. Rates are from harmonic transition-state theory with quantum modes and no thermal expansion, times Skodje and Truhlar's tunnelling factor for a parabolic barrier. A prefactor is one saddle's rate divided by exp(−barrier/kT), so it includes the zero-point energy, which the barrier leaves out. Every method's rate has r²SCAN's prefactor, in which any other mode within 15 cm⁻¹ of zero counts as 15. The modes are the whole cell's, at the lower cutoff. Structures and charges are r²SCAN's. In, Ga and Zn count as bonded to O within 2.65, 2.35 and 2.5 Å, and to H within 2.45, 2.2 and 2.25. A bond to O is broken or made if it passes that by 0.15 Å on both sides. Coordinates are in Å from the O, the vacant site, the H or the middle of two H.", "film's_making": "The film is modelled by 8 cubic, periodic and stoichiometric cells of 180 atoms, with no surface and no hydrogen of their own. A learned potential cooled each from a melt, at 10 K/ps from 1,900 to 700 K, at no pressure. r²SCAN relaxed the cells to zero pressure, though a cube keeps a shear stress of about 1 GPa, and aged them: it put a vacancy (neutral, and +2) or a proton at each O, or a hydride beside each metal atom, relaxed, undid that and relaxed again, and kept any form that was over 0.04 eV lower with no O–O or metal–metal bond. A wider search can still find lower ones. A sputtered or ALD film isn't made so, and its structure may differ.", "known_errors": "At 34 sites r²SCAN's search was repeated with twice the effort and another seed. Of their 50 lowest barriers, 37 stayed within 0.05 eV. The rest moved by a median of 24%, and three several-fold, mostly as the defect began in another form. At the full cutoff and with opposite finite differences, 12 hops' r²SCAN prefactors moved by 0.08 of a decade (root mean square; 20%), but the harmonic approximation itself wasn't tested. Converged again in cells eight times as large, in r²SCAN at the lower cutoff, 61 barriers moved by 0.10 eV (root mean square; 12% of their mean), and most where the defect rearranges the film widely. Nine more had saddles whose filled level lay over r²SCAN's conduction edge or within 0.3 eV of it, and at least four of those ionised. Even with their electrons kept at the defect, the nine fell by 25% on average (17% in HSE06 at those structures), and two by over 75%. At the same structures, 31 r²SCAN barriers differed in VASP by 0.05 eV (root mean square; 6%). Against the RPA at the same structures, 36 barriers of defects with H were on average 12% lower in r²SCAN, and 7 to 8% in HSE06 and DD-PBE0, while HISS's scattered by 12%. For 24 of bare vacancies, the root mean square difference was 5% in HSE06 and DD-PBE0, 10% in r²SCAN and 14% in HISS.", "lab_check": "We found no measured barrier or rate that is known to be this defect's, so these values are unchecked. Models of films' anneals and transistors' drift that were built on like calculations have missed their tests against measurements.", "cell": {"atoms": "In48 Ga24 O108", "side_Å": 13.19, "film's_density_g/cm³": 6.44}, "site": "cell 4, site 80 (In2Ga), an O that was chosen at random, apart from its cell's others", "charges": [{"charge": "+1", "start": {"vacant_O_site_in_the_perfect_film": {"its_metals_(and_how_many_O_each_has)": "Ga at 1.85 Å (4 O), In at 2.07 Å (6 O), In at 2.11 Å (6 O)", "Bader_charge_e": -1.3, "electron's_potential_energy_over_the_mean_at_O_eV": 0.09}, "hydrogen_is": "H on metal", "hydrogen": [{"nearest_O_Å": 2.599, "its_metals": "Ga at 1.73 Å (3 O), In at 2.06 Å (5 O), In at 2.34 Å (5 O)", "Bader_charge_e": -0.5}]}, "search": "36 relaxations at neighbouring places, 28 NEBs and 34 saddles", "hops": [{"hop": "from H on metal to a hydroxyl", "saddles_on_the_way": 1, "H_moves_Å": [1.69], "film's_change": {"furthest_move": "O by 0.72 Å", "move_over_0.5_Å": "1 O", "bonds_made": "1 In–O"}, "saddle": {"its_unstable_mode_moves_most": "H", "hydrogen": [{"nearest_O_Å": 1.391, "next_O_Å": 2.68, "between_those_O_Å": 3.01, "nearest_O's_metals": "In at 2.08 Å (5 O), In at 2.17 Å (6 O), In at 2.19 Å (6 O)", "its_metals": "Ga at 1.96 Å (3 O), In at 2.31 Å (5 O), In at 2.34 Å (5 O)", "Bader_charge_e": -0.05}], "atoms_within_3.5_Å_of_the_moving_H_xyz": "H 0.00 0.00 0.00; O -1.26 -0.58 0.08; Ga 0.58 1.81 -0.46; In -1.35 0.64 1.76; In 2.04 -0.51 1.03; O -1.12 2.42 0.31; O 1.05 -2.39 1.11; In -1.22 -2.51 1.07; O 0.72 1.92 -2.28; In -2.26 -1.26 -1.74; O -2.08 0.82 -2.32; O 3.24 0.49 -0.47; O -1.37 -1.27 2.82; O 1.88 -2.36 -1.62; O 1.71 2.99 0.55", "imaginary_wavenumber_cm⁻¹": 1363}, "end": {"hydrogen_is": "a hydroxyl", "hydrogen": [{"nearest_O_Å": 0.977, "next_O_Å": 2.76, "between_those_O_Å": 2.82, "nearest_O's_metals": "In at 2.19 Å (5 O), In at 2.21 Å (6 O), In at 2.27 Å (6 O)", "Bader_charge_e": 0.54}], "trapped_electrons": {"of_the_highest_filled_level": "In with 5 O has 13% (and gains 0.52 e), Ga with 3 O has 12% (and gains 0.49 e)", "closest_of_those_metals": "In–Ga at 3.05 Å, against 3.41 in the perfect film"}}, "end_over_the_start_eV": {"r²SCAN": 0.47, "HSE06": 0.48, "DD-PBE0": 0.5, "HISS": 0.8, "HSE06, relaxed": 0.48}, "barrier_eV": {"r²SCAN": 1.24, "HSE06": 1.31, "DD-PBE0": 1.33, "HISS": 1.61, "HSE06, relaxed": 1.31}, "barrier's_range_across_methods": {"eV": 0.37, "percent_of_their_mean": 27}, "zero-point_change_eV": -0.09, "rates": {"100 °C": {"prefactor_THz": 2200.0, "log10_of_the_rate_per_second": {"r²SCAN": -1.5, "HSE06": -2.3, "DD-PBE0": -2.6, "HISS": -6.4, "HSE06, relaxed": -2.4}, "range_in_decades": 5.0, "H's_rate_over_D's": 4.6}, "250 °C": {"prefactor_THz": 550.0, "log10_of_the_rate_per_second": {"r²SCAN": 2.8, "HSE06": 2.2, "DD-PBE0": 1.9, "HISS": -0.8, "HSE06, relaxed": 2.1}, "range_in_decades": 3.6, "H's_rate_over_D's": 2.3}, "400 °C": {"prefactor_THz": 340.0, "log10_of_the_rate_per_second": {"r²SCAN": 5.2, "HSE06": 4.8, "DD-PBE0": 4.6, "HISS": 2.4, "HSE06, relaxed": 4.7}, "range_in_decades": 2.8, "H's_rate_over_D's": 1.8}}}, {"hop": "from H on metal to a hydroxyl", "saddles_on_the_way": 1, "H_moves_Å": [3.45], "film's_change": {"furthest_move": "O by 0.39 Å"}, "saddle": {"its_unstable_mode_moves_most": "H", "hydrogen": [{"nearest_O_Å": 1.398, "next_O_Å": 2.66, "between_those_O_Å": 3.11, "nearest_O's_metals": "In at 2.11 Å (5 O), In at 2.18 Å (5 O), In at 2.35 Å (5 O)", "its_metals": "Ga at 1.79 Å (3 O), In at 2.06 Å (5 O)", "Bader_charge_e": -0.06}], "atoms_within_3.5_Å_of_the_moving_H_xyz": "H 0.00 0.00 0.00; O 1.39 -0.07 -0.06; Ga -1.20 1.32 -0.15; In 0.27 -1.18 1.67; O -0.07 2.48 0.95; O -1.09 1.42 -1.98; In 1.97 1.66 1.01; O 0.91 0.63 2.71; O 1.93 -2.45 0.98; O 0.10 -2.98 -1.37; In 1.15 -1.66 -2.61; O -0.77 -2.98 1.39; O -2.88 1.79 0.63; In 3.33 -1.05 -0.17", "imaginary_wavenumber_cm⁻¹": 1376}, "end": {"hydrogen_is": "a hydroxyl", "hydrogen": [{"nearest_O_Å": 0.991, "next_O_Å": 1.71, "between_those_O_Å": 2.63, "nearest_O's_metals": "In at 2.13 Å (5 O), In at 2.16 Å (5 O)", "Bader_charge_e": 0.62}], "trapped_electrons": {"of_the_highest_filled_level": "In with 4 O has 19% (and gains 0.63 e), Ga with 3 O has 14% (and gains 0.46 e)", "closest_of_those_metals": "In–Ga at 2.98 Å, against 3.41 in the perfect film"}}, "end_over_the_start_eV": {"r²SCAN": -0.39, "HSE06": -0.44, "DD-PBE0": -0.42, "HISS": -0.25, "HSE06, relaxed": -0.45}, "barrier_eV": {"r²SCAN": 1.44, "HSE06": 1.52, "DD-PBE0": 1.55, "HISS": 1.78, "HSE06, relaxed": 1.52}, "barrier's_range_across_methods": {"eV": 0.34, "percent_of_their_mean": 22}, "zero-point_change_eV": -0.08, "rates": {"100 °C": {"prefactor_THz": 860.0, "log10_of_the_rate_per_second": {"r²SCAN": -4.5, "HSE06": -5.6, "DD-PBE0": -5.9, "HISS": -9.1, "HSE06, relaxed": -5.6}, "range_in_decades": 4.6, "H's_rate_over_D's": 4.7}, "250 °C": {"prefactor_THz": 220.0, "log10_of_the_rate_per_second": {"r²SCAN": 0.5, "HSE06": -0.3, "DD-PBE0": -0.6, "HISS": -2.8, "HSE06, relaxed": -0.3}, "range_in_decades": 3.3, "H's_rate_over_D's": 2.2}, "400 °C": {"prefactor_THz": 140.0, "log10_of_the_rate_per_second": {"r²SCAN": 3.4, "HSE06": 2.8, "DD-PBE0": 2.6, "HISS": 0.8, "HSE06, relaxed": 2.7}, "range_in_decades": 2.6, "H's_rate_over_D's": 1.8}}}, {"hop": "H moves among the metals", "saddles_on_the_way": 1, "H_moves_Å": [3.86], "film's_change": {"furthest_move": "Ga by 1.42 Å", "move_over_0.5_Å": "1 Ga and 1 O", "bonds_broken": "1 In–O and 1 Ga–O", "bonds_made": "1 In–O and 1 Ga–O"}, "saddle": {"its_unstable_mode_moves_most": "H", "hydrogen": [{"nearest_O_Å": 2.07, "its_metals": "Ga at 1.51 Å (2 O), In at 2.32 Å (5 O)", "Bader_charge_e": -0.33}], "atoms_within_3.5_Å_of_the_moving_H_xyz": "H 0.00 0.00 0.00; Ga -1.29 -0.03 -0.78; O 0.59 1.21 1.57; In 2.12 -0.10 0.94; O 1.65 -1.85 -0.16; O -1.01 -0.44 -2.47; In 0.63 2.67 0.03; O -2.75 -0.01 0.36; O 0.99 -1.32 2.53; O 1.32 1.27 -2.58; O 2.65 1.75 0.02; In -0.24 0.45 3.22; O -1.47 2.92 0.09; In 0.66 -3.00 1.32", "imaginary_wavenumber_cm⁻¹": 219}, "end": {"hydrogen_is": "H on metal", "hydrogen": [{"nearest_O_Å": 2.32, "its_metals": "Ga at 1.55 Å (3 O), In at 1.91 Å (5 O)", "Bader_charge_e": -0.4}]}, "end_over_the_start_eV": {"r²SCAN": 1.51, "HSE06": 1.4, "DD-PBE0": 1.39, "HISS": 1.31}, "barrier_eV": {"r²SCAN": 2.24, "HSE06": 2.09, "DD-PBE0": 2.08, "HISS": 1.96, "HSE06, relaxed": 2.09}, "barrier's_range_across_methods": {"eV": 0.29, "percent_of_their_mean": 14}, "zero-point_change_eV": 0.05, "rates": {"100 °C": {"prefactor_THz": 7.9, "log10_of_the_rate_per_second": {"r²SCAN": -17.4, "HSE06": -15.3, "DD-PBE0": -15.1, "HISS": -13.5, "HSE06, relaxed": -15.3}, "range_in_decades": 3.9, "H's_rate_over_D's": 1.0}, "250 °C": {"prefactor_THz": 13.0, "log10_of_the_rate_per_second": {"r²SCAN": -8.5, "HSE06": -7.0, "DD-PBE0": -6.9, "HISS": -5.7, "HSE06, relaxed": -7.0}, "range_in_decades": 2.8, "H's_rate_over_D's": 1.1}, "400 °C": {"prefactor_THz": 17.0, "log10_of_the_rate_per_second": {"r²SCAN": -3.6, "HSE06": -2.4, "DD-PBE0": -2.3, "HISS": -1.4, "HSE06, relaxed": -2.4}, "range_in_decades": 2.2, "H's_rate_over_D's": 1.1}}, "notes": ["At the end, relaxing in HSE06 led to another structure, with a move of 1.2 Å, so that has no value."]}]}], "note_on_the_runs": "A run of rough relaxations has up to four, with the time of all and the steps of the longest.", "run_times": ["rough r²SCAN relaxations of a search, in our DFT code, 9 runs (180 atoms): 274 to 645 s each on 8 vCPUs (AMD EPYC).", "rough r²SCAN bands, with their saddles and descents, in our DFT code, 28 runs (180 atoms): 283 to 2,088 s each on 8 vCPUs (AMD EPYC, Intel Xeon).", "r²SCAN saddle search and single point, in our DFT code, 3 runs (180 atoms): 246 to 316 s each on 8 vCPUs (AMD EPYC).", "single points in HSE06, DD-PBE0, HISS, with the search for lower states, in our DFT code, 6 runs (180 atoms): 39 to 51 s each on one H200.", "HSE06 saddle search and single point, in our DFT code, 3 runs (180 atoms): 30 to 32 s each on one H200.", "r²SCAN relaxation and single point, in our DFT code, 3 runs (180 atoms): 206 to 243 s each on 8 vCPUs (AMD EPYC).", "HSE06 relaxation and single point, in our DFT code, 3 runs (180 atoms): 23 to 25 s each on one H200.", "the whole cell's rough r²SCAN force constants, by finite differences, in our DFT code, 4 runs (180 atoms): 191 to 202 s each on one H200."]}